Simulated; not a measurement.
{"material": "I4₁/amd MoB(001) on I-42m Cu₂CdSnTe₄(001)", "family": "metals on semiconductors and insulators", "design": {"substrate": "Cu2CdSnTe4", "film": "MoB", "fit": 1}, "method": "One abrupt interface between two stoichiometric slabs in vacuum, at 0 K, with the film strained to the substrate. Indices are on the axes of each space group's standard setting. Each crystal was relaxed beforehand in r²SCAN+rVV10 in VASP. The learned potential PET-MAD ranked its faces and endings, and with D3 chose the arrangement, and but for magnetic metals and some other magnets set the film's thinning and inner displacements and each slab's far face, which DFT holds as they are. r²SCAN+rVV10 in our DFT code (PAW, 480 eV, dipole correction) relaxed up to 6 Å on each side of the interface, and the same atoms of each slab alone, for up to three pairs of endings. The values are those of the pair with the highest work of separation less the cost of its two cuts, which is the potential's less what the bare slabs gain in DFT. Band edges are those of the unstrained bulk crystals in HSE06, plus any spin–orbit shift from r²SCAN in VASP, lined up by the atoms' potentials in each slab's middle, and followed to the interface along any field there.", "check_against_measurements": {"summary": "The barriers were compared with published measurements on 249 pairs, whatever face was measured and with a pair's two barriers related by its measured gap, and were 0.45 eV off for electrons and 0.53 for holes (root mean square), with the largest misses on wide gaps. Their differences between two substrates under one metal beat predicting none, though for electrons only narrowly without the gaps of over 5 eV, but those between two metals on one substrate didn't: they were 0.44 eV off against 0.38, though 70% of those measured at 0.2 eV or more had the right sign. The works were compared with those of 62 pairs, mostly from liquid drops on ceramics or glass and then raised by 28% (the median by which the solid metals' calculated surface energies exceed their liquids' measured surface tensions), and were 0.76 J/m² too high on average, most of all on nitrides, SiC and diamond, and their differences were worse than predicting none (1.04 against 0.54 J/m²). The dipole is unchecked. Where two metals' barriers were calculated to differ by 0.65 eV or more, the measured difference was typically a third of that, so a ranking of metals is the calculation's, and may not hold in real contacts. The 25 electron barriers that were calculated at 0.6 eV or less, with 1.5 eV or more for holes, were 0.5 eV too low on average. About a fifth of the library was added after this comparison: most of its magnets, ordered alloys and semimetals, every crystal of over 24 atoms, and those with Pr, Nd or a noble gas. Eleven electron barriers with those metals, seven of them Cr's, were then 0.77 eV off, or 0.43 without Cr on BN, which was 2.2 eV too low. Three more were stopped unfinished.", "properties": {"electron barrier": {"bar": "missed, with an error in a change of substrate of 0.63 eV, against a bar of 0.40 and 1.31 for predicting no change", "least_change_taken_as_resolved": "0.65 eV"}, "hole barrier": {"bar": "missed, with an error in a change of substrate of 0.80 eV, against a bar of 0.40 and 1.71 for predicting no change", "least_change_taken_as_resolved": "0.8 eV"}}, "failed": {"a barrier's change between two metals on one substrate": "an error of 0.44 eV, against a bar of 0.40 and 0.38 for predicting no change", "work of separation": "an error in a change of 1.04 J/m², against a bar of 0.45 and 0.54 for predicting no change"}}, "warnings": ["Spin–orbit coupling may close or invert Cu₂CdSnTe₄'s gap, which these edges don't allow for, so they may be out by a few tenths of an eV.", "Nothing tests how far the two crystals would react in time, or whether this interface could be grown. Other faces, endings or oxygen contents can give very different values."], "caution": "Some of these results are doubtful; see the notes after them.", "substrate": {"formula": "Cu2CdSnTe4", "space_group": "I-42m", "lattice_lengths_A": [6.214, 6.214, 12.35], "face": "(001)", "cells_in_the_ending": 1, "outer_planes_before_relaxing": "Cu, Te₂ at 1.3 Å (the cut goes through a plane of Cu₂, and leaves it partly filled, with Cu)", "on_the_relaxed_bare_face": "each element's outermost atom lies at a depth of 0.0 Å for Te, 0.0 Å for Cu, 1.7 Å for Cd and 1.8 Å for Sn", "hse06_gap_eV": 0.51, "r2scan_rvv10_gap_without_spin_orbit_coupling_eV": 0.17, "spin_orbit_coupling_included": true, "bare_ionisation_energy_eV": 4.87, "bare_electron_affinity_eV": 4.36}, "film": {"formula": "MoB", "space_group": "I4_1/amd", "lattice_lengths_A": [3.115, 3.115, 16.951], "face": "(001)", "cells_in_the_ending": 1, "outer_planes_before_relaxing": "B, Mo at 0.7 Å, Mo at 2.5 Å", "on_the_relaxed_bare_face": "each element's outermost atom lies at a depth of 0.0 Å for B and 0.4 Å for Mo", "note": "The lattice lengths are the unstrained crystal's, and the bare levels the strained film's.", "bare_work_function_eV": 4.65}, "fit": "4 cells of MoB(001) on 1 of Cu₂CdSnTe₄(001), with [010] along [100], in 38.6 Å² and 80 atoms; the film is strained by −0.3% and −0.3% in the plane and +0.4% along its normal", "values": {"electron_barrier_eV": 0.42, "hole_barrier_eV": 0.09, "work_of_separation_J_per_m2": 1.34, "shortest_distance_across_A": 2.07, "interface_dipole_eV": -0.13}, "standard_errors": {"electron_barrier_eV": 0.2, "hole_barrier_eV": 0.2, "interface_dipole_eV": 0.2}, "definitions": {"electron_barrier_eV": "The substrate's conduction edge less the Fermi level.", "hole_barrier_eV": "The Fermi level less the substrate's valence edge.", "work_of_separation_J_per_m2": "The energy to part the interface into two relaxed slabs, with the film still strained.", "shortest_distance_across_A": "The shortest distance between an atom of the substrate and one of the film.", "interface_dipole_eV": "How far joining raises the film's levels against the substrate's, from where a common vacuum level puts them.", "standard_errors": "Rough allowances for tied endings, a field in a slab, charge in r²SCAN's bands or a semimetal's gap on the k-mesh. They aren't statistical, and leave out the method's own error."}, "search": ["the learned potential PET-MAD, with D3's dispersion, relaxed 32 placings, and has a work of separation of 1.36 J/m² for this one", "Cu₂CdSnTe₄ ends, before relaxing and in one cell of its face, in Cu, Te₂ at 1.3 Å (the cut goes through a plane of Cu₂, and leaves it partly filled, with Cu)", "MoB ends, before relaxing and in one cell of its face, in B, Mo at 0.7 Å, Mo at 2.5 Å"], "other_endings": [], "bonding": "shortest distance across 2.07 Å (B–Cu, the film's atom first); contacts within 1.17 times their covalent radii and 0.7 Å of both atoms' shortest: B–Cu 2.6 per nm² at 2.07 Å, B–Te 2.6 per nm² at 2.37 Å, Mo–Cu 2.6 per nm² at 2.68 Å, Mo–Te 7.8 per nm² at 2.81–2.93 Å", "structure": {"cell_A": [[6.214, 0.0, 0.0], [0.0, 6.214, 0.0], [0.0, 0.0, 50.4]], "symbols": "Cu Te Te Cd Sn Te Te Cu Cu Te Te Cd Sn Te Te Cu Cu Te Te Cd Sn Te Te Cu Cu Te Te Cd Sn Te Te Cu B Mo Mo B B Mo Mo B B Mo Mo B B Mo Mo B B Mo Mo B B Mo Mo B B Mo Mo B B Mo Mo B B Mo Mo B B Mo Mo B B Mo Mo B B Mo Mo B", "substrate_atoms": 32, "positions_from_the_learned_potential_A": [[3.11, 0.03, 7.51], [4.88, 1.68, 7.5], [1.37, 4.56, 7.5], [3.1, 3.1, 9.21], [6.21, 6.21, 9.28], [1.55, 1.54, 11.02], [4.66, 4.67, 11.02], [0.0, 3.11, 12.35], [3.11, 0.0, 12.35], [1.57, 4.65, 13.68], [4.65, 1.57, 13.68], [0.0, 0.0, 15.43], [3.11, 3.11, 15.43], [4.65, 4.65, 17.19], [1.57, 1.57, 17.19], [3.11, 0.0, 18.52], [0.0, 3.11, 18.52], [4.67, 1.54, 19.85], [1.54, 4.67, 19.85], [3.11, 3.11, 21.61], [0.0, 0.0, 21.61], [1.54, 1.54, 23.36], [4.67, 4.67, 23.36], [0.0, 3.11, 24.7], [3.11, 0.0, 24.7], [1.6, 4.62, 25.97], [4.57, 1.64, 26.05], [6.19, 0.09, 27.67], [2.94, 3.07, 27.99], [5.28, 4.12, 29.28], [2.31, 0.45, 29.31], [1.01, 2.6, 29.88], [0.39, 5.75, 42.9], [5.04, 1.09, 42.57], [0.38, 5.75, 40.66], [5.04, 1.09, 40.03], [0.38, 1.09, 38.96], [5.04, 2.65, 38.26], [0.38, 1.1, 36.47], [5.04, 2.65, 35.75], [1.93, 1.1, 34.75], [0.39, 2.65, 34.04], [1.95, 1.07, 31.99], [0.37, 2.63, 31.8], [0.39, 2.65, 42.9], [5.04, 4.2, 42.57], [0.38, 2.65, 40.66], [5.04, 4.2, 40.03], [0.38, 4.2, 38.96], [5.04, 5.75, 38.26], [0.38, 4.2, 36.47], [5.04, 5.75, 35.76], [1.94, 4.2, 34.71], [0.39, 5.75, 34.04], [1.93, 4.19, 32.18], [0.37, 5.75, 31.82], [3.49, 5.75, 42.9], [1.94, 1.09, 42.57], [3.49, 5.75, 40.66], [1.94, 1.09, 40.03], [3.49, 1.09, 38.96], [1.94, 2.65, 38.26], [3.49, 1.1, 36.47], [1.93, 2.65, 35.76], [5.04, 1.09, 34.7], [3.48, 2.64, 34.04], [5.04, 1.09, 32.21], [3.49, 2.64, 31.8], [3.49, 2.65, 42.9], [1.94, 4.2, 42.57], [3.49, 2.65, 40.66], [1.94, 4.2, 40.03], [3.49, 4.2, 38.96], [1.94, 5.75, 38.26], [3.49, 4.2, 36.47], [1.93, 5.75, 35.77], [5.04, 4.2, 34.73], [3.48, 5.75, 34.05], [5.02, 4.22, 32.04], [3.49, 5.74, 31.84]], "relaxed_positions_A": [[3.11, 0.03, 7.51], [4.88, 1.68, 7.5], [1.37, 4.56, 7.5], [3.1, 3.1, 9.21], [6.21, 6.21, 9.28], [1.55, 1.54, 11.02], [4.66, 4.67, 11.02], [0.0, 3.11, 12.35], [3.11, 0.0, 12.35], [1.57, 4.65, 13.68], [4.65, 1.57, 13.68], [0.0, 0.0, 15.43], [3.11, 3.11, 15.43], [4.65, 4.65, 17.19], [1.57, 1.57, 17.19], [3.11, 0.0, 18.52], [0.0, 3.11, 18.52], [4.67, 1.54, 19.85], [1.54, 4.67, 19.85], [3.11, 3.11, 21.61], [0.0, 0.0, 21.61], [1.54, 1.54, 23.36], [4.67, 4.67, 23.36], [0.0, 3.11, 24.7], [3.11, 0.0, 24.7], [1.67, 4.59, 26.0], [4.62, 1.55, 26.07], [6.08, -0.19, 27.68], [2.83, 2.79, 27.91], [5.23, 3.81, 29.27], [2.21, -0.18, 29.69], [1.13, 2.38, 29.83], [0.34, 5.84, 42.87], [5.0, 1.18, 42.54], [0.34, 5.84, 40.63], [5.0, 1.18, 40.0], [0.34, 1.18, 38.93], [5.0, 2.73, 38.22], [0.33, 1.18, 36.45], [5.0, 2.73, 35.72], [1.89, 1.18, 34.68], [0.34, 2.76, 34.0], [1.89, 1.19, 32.12], [0.33, 2.72, 31.71], [0.34, 2.73, 42.87], [5.0, 4.29, 42.54], [0.34, 2.73, 40.63], [5.0, 4.28, 40.0], [0.34, 4.29, 38.93], [5.0, 5.84, 38.22], [0.33, 4.28, 36.46], [4.99, 5.84, 35.73], [1.89, 4.29, 34.7], [0.34, 5.82, 34.04], [1.88, 4.33, 32.05], [0.3, 5.85, 31.81], [3.45, 5.84, 42.87], [1.89, 1.18, 42.54], [3.44, 5.84, 40.63], [1.89, 1.18, 40.0], [3.44, 1.18, 38.93], [1.89, 2.73, 38.22], [3.45, 1.18, 36.44], [1.88, 2.73, 35.73], [5.0, 1.18, 34.66], [3.43, 2.75, 34.02], [5.0, 1.19, 32.17], [3.44, 2.73, 31.77], [3.45, 2.73, 42.87], [1.89, 4.29, 42.54], [3.44, 2.73, 40.63], [1.89, 4.28, 40.0], [3.44, 4.29, 38.93], [1.89, 5.84, 38.22], [3.45, 4.29, 36.45], [1.89, 5.84, 35.73], [5.0, 4.28, 34.69], [3.44, 5.82, 34.0], [4.98, 4.28, 32.05], [3.47, 5.86, 31.68]], "largest_force_eV_per_A": 0.048}, "notes_on_the_results": {"known_limit": "Against measurements of liquid metals on crystals with a gap, this method's works of separation did worse than predicting no change. They are those of ideal, clean faces, and can be many times the measured ones, above all on diamond, SiC and nitrides. Our DFT code often warns that a k-mesh, which is shifted off Γ, lacks the crystal's symmetry. For 107 bulk crystals with that warning, the HSE06 gaps were within 0.1 eV of VASP's. Its effect on the slabs is untested. ", "warnings": ["Cu₂CdSnTe₄'s bare levels, and so the dipole, are those of its partly filled plane, and may be far from a real surface's. So may the line-up, where the crystals hardly bond.", "The Fermi level has reached r²SCAN's own valence band, whose carriers hold it back, so the barriers are less sure. The edges are read just behind the relaxed atoms.", "The joined cell has rearranged, moving an atom of Te in Cu₂CdSnTe₄ by 1.9 Å, and another search could end elsewhere.", "Alone, the slab of Cu₂CdSnTe₄ has rearranged, moving an atom of Cu by 1.3 Å. Its bare levels are that slab's, and the work is measured against it."]}, "run_times": ["structure search with the learned potential PET-MAD and D3 (80 atoms): 191 s on 16 vCPUs (AMD EPYC).", "r²SCAN+rVV10 potentials and edges of a bulk crystal in our DFT code (8 atoms): 8 s on 16 vCPUs (AMD EPYC).", "HSE06 band edges of a bulk crystal in our DFT code (8 atoms): 22 s on 16 vCPUs (Intel Xeon).", "r²SCAN+rVV10 relaxation of a slab in our DFT code, 3 runs (32 to 80 atoms): 51 to 473 s each on 16 vCPUs (AMD EPYC).", "r²SCAN+rVV10 single point of a slab in our DFT code, 3 runs (32 to 80 atoms): 42 to 242 s each on 16 vCPUs (AMD EPYC)."]}